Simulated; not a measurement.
{"series": "Adsorption of SiHCl3 on bixbyite In₂O₃(111)", "what_changes": "how the surface is ended", "about": "These values are gathered from the members' own records, and the series may have further members that aren't given here. A pair of members is compared in the methods that have both. The methods disagree on it if two put it in opposite orders, each by more than any stated margin, and it's otherwise too close to tell if one is within that margin. Signs are counted likewise. A percentage is null where the mean size is within the margin. Agreement between methods doesn't show that they're right.", "quantities": [{"quantity": "adsorption energy, in eV", "methods_and_checks": ["Plane-wave PAW DFT, with one adsorbate in a periodic slab's cell. A learned potential proposed the poses, r²SCAN+rVV10 relaxed the best, and the other functionals took its lowest structure, which they relaxed again on metals and left as it was elsewhere, so another form may be lower in them. Each value is for the lowest structure found in which the adsorbate stays whole, counted from the clean slab and the free adsorbate, and is negative for binding. A member that reacted in every start, or in effect in its lowest structure, is missing. Reactions weren't searched for and no barrier was calculated, so a member with no remark on a lower product may be only metastable too. Members can also differ in their cell, as each one's coverage shows, and unlike surfaces in their slab's thickness and in how fully they're ended."], "members": [{"member": "bare bixbyite In₂O₃(111)", "note": "0.6 per nm²; Si bonded to the surface's O at 1.76 Å; the search also met a lower product of a reaction, at -3.22 eV in r²SCAN+rVV10; its class is unchecked against measurements", "r²SCAN+rVV10": -1.39, "rev-vdW-DF2": -1.07, "RPBE-D3": -0.82, "HSE06-D3": -1.55, "ωB97M-V": -1.45}, {"member": "fluorinated bixbyite In₂O₃(111), with 3.4 bridging F per nm²", "note": "0.6 per nm²; Si bonded to the surface's O at 1.69 Å; the search also met a lower product of a reaction, at -1.60 eV in r²SCAN+rVV10; that product may have a partly filled band, so its energy may depend more than usual on the coverage; its class is unchecked against measurements; its own record has a doubt", "r²SCAN+rVV10": -1.05, "rev-vdW-DF2": -0.63, "RPBE-D3": -0.34, "HSE06-D3": -1.16, "ωB97M-V": -1.0}, {"member": "hydroxylated bixbyite In₂O₃(111), with 3.4 bridging OH per nm²", "note": "0.6 per nm²; Si bonded to the surface's O at 1.68 Å; its class is unchecked against measurements; its own record has a doubt", "r²SCAN+rVV10": -1.49, "rev-vdW-DF2": -1.14, "RPBE-D3": -1.0, "HSE06-D3": -1.66, "ωB97M-V": -1.53}], "agreement": {"margin": 0.05, "all methods": {"on_each_member's_sign": {"agree": 3, "disagree": 0}, "on_each_pair's_order": {"agree": 3, "disagree": 0}}, "rev-vdW-DF2 against r²SCAN+rVV10": {"on_each_member's_sign": {"agree": 3, "disagree": 0}, "on_each_pair's_order": {"agree": 3, "disagree": 0}, "mean_difference": 0.363, "mean_absolute_difference_as_percent_of_the_mean_size": 27.7, "mean_absolute_difference_in_changes_between_members_as_percent_of_their_mean_size": 22.7}, "RPBE-D3 against r²SCAN+rVV10": {"on_each_member's_sign": {"agree": 3, "disagree": 0}, "on_each_pair's_order": {"agree": 3, "disagree": 0}, "mean_difference": 0.59, "mean_absolute_difference_as_percent_of_the_mean_size": 45.0, "mean_absolute_difference_in_changes_between_members_as_percent_of_their_mean_size": 50.0}, "HSE06-D3 against r²SCAN+rVV10": {"on_each_member's_sign": {"agree": 3, "disagree": 0}, "on_each_pair's_order": {"agree": 3, "disagree": 0}, "mean_difference": -0.147, "mean_absolute_difference_as_percent_of_the_mean_size": 11.2, "mean_absolute_difference_in_changes_between_members_as_percent_of_their_mean_size": 13.6}, "ωB97M-V against r²SCAN+rVV10": {"on_each_member's_sign": {"agree": 3, "disagree": 0}, "on_each_pair's_order": {"agree": 3, "disagree": 0}, "mean_difference": -0.0167, "mean_absolute_difference_as_percent_of_the_mean_size": 3.8, "mean_absolute_difference_in_changes_between_members_as_percent_of_their_mean_size": 25.0}}}]}